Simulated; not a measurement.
{"property": "local vibrational modes of a defect", "host": "zinc-blende ZnSe", "formula": "ZnSe", "defect": "Al on a site of Zn paired with In on a site of Zn", "symbol": "Al_Zn–In_Zn", "charge": "0", "space_group_of_the_host": "F-43m", "series": ["Local modes of Al on a site of Zn paired with another defect, in zinc-blende ZnSe", "Local modes of Al_Zn–In_Zn in zinc-blende ZnSe, by charge", "Local modes of Al_Zn–In_Zn(0) across hosts"], "method": "Every value is calculated by DFT, and not measured, in the plane-wave PAW program VASP 6.6.1, and is in the meta-GGA r²SCAN unless it's under another method's name. The cell has 64 sites, on the lattice of r²SCAN in our DFT code, with a shifted 2×2×2 k-mesh, a cutoff of 500 eV and the PAW files Al, In_d, Se_GW and Zn_GW. Each run began with a rough one in PBEsol. The form and spin that it starts from were the lowest at this charge in HSE06, in a search of many sites, shapes and spins in our DFT code, on an earlier build, in which this charge is stable for some Fermi levels. That leaves out states whose carrier spreads into the host's bands. Such a search misses a lower form in about 4% of cases. r²SCAN relaxed that start, and moved the light atom (Al#1) by ±0.02 Å along three axes. The other force constants began as the perfect supercell's in r²SCAN, with guessed springs for new bonds. Those that a local mode needs were then calculated, by further moves along it, until at least 95% of it lay along calculated moves. That analysis is by our own code. To compare methods, r²SCAN, the screened hybrid HSE06 and the GGAs PBEsol and RPBE were each set to relax the defect in a cell of 64 sites with one k-point, and to move it there along the highest of those modes, up to three (only the highest of a degenerate set), allowing for a small change in their shape. All keep that one lattice. Each method's own would change its values. There is no dispersion term, spin–orbit coupling, temperature or zero-point expansion of the lattice.", "lab_check": "For modes of heavier atoms, r²SCAN passed a check against 45 measured lines in semiconductors, with none in an oxide. It found no mode for one. Its harmonic values of the rest were 2.0% off on average and 9% at worst, and its changes between defects in one host were 8% off, with the right sign in 269 of the 270 that were over 3%. HSE06 was about 2% off, and PBEsol and RPBE 3 to 4% too low. Over both H and heavier atoms, 45 isotope shifts were 4.6% off. Most of the measured lines were read in abstracts, reviews and tables, and no mode in a gap of the host's bands was among them.", "known_error": "No larger cell was tried in this host. In silicon, a cell of this size with this k-mesh mostly gave wavenumbers up to 3% lower than one of 216 sites, and another structure for H beside Pt or Ag. Harder PAW files at 950 eV changed 115 defects' modes by 0.5% on average and 7% at most. Moving every atom changed three defects' by at most 0.2%. A mode near a band's edge can count as local in one cell and not in another, and one can be missed if it's weakly localised, above all in a gap, or if it lies mostly on a displaced neighbour. Under 1,000 cm⁻¹ HSE06's values, which come from its forces, are now and then rough. ", "definitions": "A local mode here lies outside the perfect crystal's phonon bands (over 1% above their top, or in a gap and 2.5% clear of them), and has at least 30% of its kinetic energy on the light atoms and their neighbours. The defect's other atoms may have modes of their own, which are given apart, and only where they were calculated and lie over 2% above the bands. The point group is that of the atoms within about 3 Å of the defect, to 0.05 Å. Modes that it makes degenerate are given as one, at their mean, since the cell's shape and its k-points can split them, and can lower the point group too. Wavenumbers are harmonic unless they're called anharmonic, and are for each element's commonest isotope. Whether a mode shows in infrared absorption or Raman scattering isn't calculated. A light atom's force constants and own wavenumbers are with every other atom held, along its three principal axes, and aren't lines of a spectrum. Its quartiles are those of the wavenumbers among which its kinetic energy along that axis is shared once all atoms move. Inside the host's bands these are rough, since they rest mostly on the perfect crystal's force constants, and are no sharp lines. A small v is a vacancy.", "structure_in_r²SCAN": {"shape": "One Al lies 0.32 Å from a 4-fold site of Zn, with 4 Se at 2.46 to 2.57 Å and 1 In at 2.73 Å. One In lies between the sites, with 3 Se at 2.66 to 2.80 Å, 1 Al at 2.73 Å and 2 Zn at 3.19 Å. A 4-fold site of Zn is empty, 3.70 Å from the Al and 1.25 Å from the In. Those two atoms are 2.73 Å apart.", "point_group": "Cs", "atoms_Å": {"Al#1": "0.000 0.000 0.000", "Se#2": "-1.072 -1.942 1.072", "Se#3": "-1.211 1.334 -1.682", "Se#4": "1.682 1.334 1.211", "Se#5": "1.537 -1.374 -1.536", "In#6": "-1.879 0.614 1.880"}, "largest_force_left_eV/Å": 0.008}, "electrons_in_r²SCAN": {"net_spin_μB": 0, "least_gap_within_one_spin_at_the_k_point_eV": 1.57, "energies_of_other_net_spins_above_it_unrelaxed_with_64_sites_and_one_k_point_eV": {"2 μB": 1.52}}, "top_of_the_host's_phonon_bands_in_r²SCAN": "248 cm⁻¹, from the force constants of a perfect cell of 216 sites. Those lack the long-range field of the longest longitudinal optical waves, which may lie higher, or in a gap. Without that field a gap among the optical bands can also close, and a mode in it then isn't listed.", "local_modes": [{"r²SCAN_wavenumber_cm⁻¹": 338, "degeneracy": 1, "lies": "36% above the host's phonon bands", "motion": "It mainly stretches Se#2–Al#1.", "shares_of_its_kinetic_energy": {"Al#1": 0.79, "Se#2": 0.11, "In#6": 0.02, "Se#3": 0.02, "Se#4": 0.02}, "moves_for_a_longest_of_1": {"Al#1": "0.47 0.74 -0.48", "Se#2": "-0.07 -0.20 0.07", "Se#3": "0.02 -0.06 0.07", "Se#4": "-0.07 -0.06 -0.02", "In#6": "-0.05 0.05 0.05"}, "changes_of_bonds_with_those_moves": {"Al#1–Se#2": 1.21, "Al#1–Se#4": -0.58, "Al#1–Se#3": -0.58, "Al#1–Se#5": -0.19, "Al#1–In#6": 0.57}, "direction_of_Al#1's_move": "12° from a ⟨111⟩ direction", "by_method_with_64_sites_and_one_k_point_cm⁻¹": {"r²SCAN": 354, "HSE06": 359, "PBEsol": 345, "RPBE": 356}, "methods'_range_as_%_of_their_mean": 3.9}, {"r²SCAN_wavenumber_cm⁻¹": 326, "degeneracy": 1, "lies": "31% above the host's phonon bands", "shares_of_its_kinetic_energy": {"Al#1": 0.81, "Se#3": 0.07, "Se#4": 0.07}, "moves_for_a_longest_of_1": {"Al#1": "-0.71 0.00 -0.71", "Se#3": "0.08 -0.07 0.13", "Se#4": "0.13 0.07 0.08"}, "changes_of_bonds_with_those_moves": {"Al#1–Se#4": 1.0, "Al#1–Se#3": -1.0}, "direction_of_Al#1's_move": "0° from a ⟨110⟩ direction", "by_method_with_64_sites_and_one_k_point_cm⁻¹": {"r²SCAN": 330, "HSE06": 336, "PBEsol": 325, "RPBE": 334}, "methods'_range_as_%_of_their_mean": 3.3}, {"r²SCAN_wavenumber_cm⁻¹": 281, "degeneracy": 1, "lies": "13% above the host's phonon bands", "shares_of_its_kinetic_energy": {"Al#1": 0.67, "In#6": 0.07, "Se#5": 0.03}, "moves_for_a_longest_of_1": {"Al#1": "-0.52 0.68 0.52", "Se#3": "0.05 -0.07 0.04", "Se#4": "-0.04 -0.07 -0.05", "Se#5": "0.07 -0.06 -0.07", "In#6": "0.11 -0.03 -0.11"}, "changes_of_bonds_with_those_moves": {"Al#1–Se#2": 0.11, "Al#1–Se#4": -0.36, "Al#1–Se#3": -0.36, "Al#1–Se#5": 1.1, "Al#1–In#6": -1.03}, "direction_of_Al#1's_move": "7° from a ⟨111⟩ direction", "by_method_with_64_sites_and_one_k_point_cm⁻¹": {"r²SCAN": 271, "HSE06": 271, "PBEsol": 268, "RPBE": 275}, "methods'_range_as_%_of_their_mean": 2.6}], "light_atoms_in_r²SCAN": [{"atom": "Al#1", "neighbours_Å": {"Se#2": 2.464, "Se#4": 2.465, "Se#3": 2.465, "Se#5": 2.571, "In#6": 2.728}, "principal_axes": [{"axis": "-0.48 -0.73 0.48", "force_constant_eV/Å²": 9.37, "own_wavenumber_cm⁻¹": 307, "quartiles_cm⁻¹": [340, 340, 340]}, {"axis": "0.71 0.00 0.71", "force_constant_eV/Å²": 8.9, "own_wavenumber_cm⁻¹": 299, "quartiles_cm⁻¹": [330, 330, 330]}, {"axis": "-0.52 0.68 0.52", "force_constant_eV/Å²": 5.98, "own_wavenumber_cm⁻¹": 245, "quartiles_cm⁻¹": [200, 280, 280]}]}], "bonds_by_method_with_64_sites_and_one_k_point_Å": {"mean from Al#1 to Se#2, Se#4 and Se#3": {"r²SCAN": 2.452, "HSE06": 2.44, "PBEsol": 2.46, "RPBE": 2.447}}, "host_crystal": {"primitive_cell_Å": ["2.8333 -2.8333 0.0000", "-2.8333 0.0000 -2.8333", "2.8333 2.8333 0.0000"], "supercell_matrices": {"64 sites": [[-2, 0, 2], [-2, 0, -2], [-2, -4, -2]]}}, "run_times": ["r²SCAN relaxation, force constants and local modes, in VASP, in the small cell, on a 2×2×2 k-mesh (64 atoms): 3,967 s on 32 vCPUs (Intel Xeon).", "r²SCAN relaxation and displacements, in VASP, in the small cell (64 atoms): 1,712 s on 16 vCPUs (AMD EPYC).", "HSE06 relaxation and displacements, in VASP, in the small cell (64 atoms): 2,215 s on 32 vCPUs (Intel Xeon).", "PBEsol relaxation and displacements, in VASP, in the small cell (64 atoms): 510 s on 16 vCPUs (AMD EPYC).", "RPBE relaxation and displacements, in VASP, in the small cell (64 atoms): 685 s on 16 vCPUs (AMD EPYC).", "r²SCAN single point at another spin, in VASP, in the small cell (64 atoms): 155 s on 32 vCPUs (AMD EPYC)."]}